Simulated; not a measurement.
{"formula": "FrTcF6", "space_group": "R-3m", "property": "Bader charges", "method": {"name": "r²SCAN, with Bader's analysis of the density", "program": "our DFT code", "known_error": "In our tests on over 100 crystals, our DFT code's and VASP's mean charges of an element differed by 0.01 e in the median, and by about 0.3 e at most, in perchlorates, where our DFT code's match a calculation with all the electrons."}, "notes": ["A Bader charge is not an oxidation state: in a salt it's usually smaller, and in an alloy it also counts how the atoms share the space.", "Our own script averages the atoms' charges, and gives any maximum of the density on a bond between two like atoms of a non-metal or metalloid to those atoms.", "The values leave out spin–orbit coupling.", "The remaining notes are on the crystal's structure and ground state.", "Nearly all the compounds of Fr from which the hull is built are copies of like elements' compounds, so a missing competing phase is likelier than usual.", "r²SCAN can choose the wrong magnetic order, or give one to a crystal that really has none."], "caution": "The crystal's structure or ground state is in some doubt; see the notes after the results.", "structure": {"cell": {"a": 8.14, "c": 8.17}, "sites": [["Fr", "3a", 0, 0, 0], ["Tc", "3b", 0, 0, 0.5], ["F", "18h", 0.1083, 0.8917, 0.6337]], "relaxed_in": "r²SCAN", "starting_structure": "a guess, made by putting other elements into another crystal's structure, with its cell estimated from like compounds, by learned potentials and a fit to DFT's volumes"}, "values": {"mean_charges_e": {"Fr": 0.99, "Tc": 2.72, "F": -0.62}, "mean_basin_volumes_Å3": {"Fr": 40.4, "Tc": 9.2, "F": 17.3}}, "ground_state": {"method": "r²SCAN", "program": "our DFT code", "energy_above_hull_meV_per_atom": 0, "magnetic_order": "ferromagnetic", "kind_of_order_is_decided_in_this_method": false}, "notes_on_the_results": {"notes": ["The remaining notes are on the crystal's structure and ground state.", "The magnetic order is undecided, since the lowest states are too close to rank with confidence.", "A distortion to a lower symmetry strains the crystal by up to 0.4% and shifts atoms by up to 0.03 Å, which is averaged out in the structure that is given.", "Without a U, the gap in r²SCAN of a compound with moments on an open d shell can be several times too narrow."]}, "run_times": {"this_property": ["Our DFT code, r²SCAN single point with Bader charges (8 atoms, 240 k-points, spin-polarised): 31 s on 16 vCPUs (Intel Xeon)."]}}